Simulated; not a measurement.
{"material": "amorphous Sr₄₈Si₄₇Ti₅ oxynitride with 27% N", "family": "silicate, aluminate and oxynitride glasses", "design": {"Al": 0, "Mg": 0, "Sr": 48, "La": 0, "Y": 0, "Sc": 0, "Ta": 0, "Ti": 5, "nitrogen": 27}, "nominal_atomic_percent": {"Sr": 20.52, "Si": 20.09, "Ti": 2.14, "O": 41.79, "N": 15.46}, "method": "One small cell of this glass, which a learned potential quenched from the melt. r²SCAN in the DFT code relaxed the atoms without spin, in a cell whose volume the potential had set, and HSE06 was run on the result. A gap lies between a cell's highest filled and lowest empty levels at Γ, so tail and defect states count. The formation energy is from the elements' crystals and O₂ and N₂ molecules, with no correction. The quench is many orders of magnitude faster than any real melt's, and the glass has no hydrogen or pores, so a deposited film may be denser or lighter. This composition may crystallise, unmix or lose nitrogen when it is really melted.", "check_against_measurements": "None of these values has been checked against measurements.", "atoms_in_the_cell": {"N": 12, "O": 32, "Si": 15, "Sr": 16, "Ti": 2}, "shows_crystalline_order": false, "formation_energy_ev_per_atom": -2.631, "r2scan_gap_ev": 3.176, "hse06_gap_ev": 4.023, "relaxation": {"converged": true, "steps": 5, "energy_change_ev": -0.105, "largest_force_left_ev_per_angstrom": 0.053}, "structure_from_the_learned_potential": {"cubic_cell_side_angstrom": 10.504, "positions_angstrom": {"N": [[2.301, 4.284, 9.85], [2.945, 1.722, 0.198], [3.719, 5.574, 7.71], [9.451, 5.543, 5.738], [6.335, 5.218, 6.242], [4.783, 0.374, 9.114], [3.89, 9.782, 1.292], [8.158, 0.444, 9.028], [5.797, 1.523, 0.755], [4.808, 3.305, 9.079], [8.868, 10.322, 6.354], [0.92, 5.855, 8.142]], "O": [[1.272, 2.868, 5.05], [0.048, 1.278, 8.039], [1.887, 9.638, 10.1], [3.904, 3.101, 4.874], [5.085, 7.668, 6.71], [2.899, 0.806, 5.77], [10.48, 8.125, 5.696], [9.33, 9.453, 3.731], [7.975, 8.231, 9.132], [1.382, 0.348, 1.954], [5.497, 8.271, 9.787], [8.569, 1.594, 1.888], [7.331, 6.551, 0.598], [9.977, 4.218, 9.731], [9.764, 9.422, 0.177], [2.384, 8.028, 7.648], [4.773, 7.295, 1.956], [0.269, 6.38, 3.521], [1.77, 6.256, 5.678], [7.207, 9.591, 0.781], [2.615, 8.191, 3.191], [2.651, 3.033, 7.329], [4.966, 9.38, 3.697], [6.418, 2.612, 3.139], [6.27, 6.144, 8.684], [0.696, 6.418, 0.297], [8.298, 2.396, 7.14], [3.589, 3.819, 1.829], [7.497, 5.901, 3.484], [7.819, 8.044, 5.388], [1.023, 3.346, 1.622], [7.416, 3.693, 0.911]], "Si": [[7.1, 2.265, 1.664], [5.338, 6.166, 7.233], [0.149, 6.544, 5.134], [2.473, 0.106, 0.769], [9.134, 9.072, 5.307], [6.776, 7.257, 9.789], [2.23, 6.427, 7.303], [2.7, 2.427, 5.727], [8.309, 9.67, 10.082], [2.439, 3.312, 0.786], [4.665, 1.891, 9.973], [3.419, 4.039, 8.504], [8.981, 0.946, 7.607], [4.043, 8.612, 2.561], [0.798, 5.202, 9.683]], "Sr": [[7.321, 3.831, 9.009], [2.421, 0.485, 8.156], [7.121, 8.303, 2.86], [10.2, 1.657, 0.056], [4.289, 1.433, 2.951], [3.231, 8.799, 5.456], [6.518, 9.484, 7.372], [0.476, 8.435, 2.07], [2.181, 4.739, 3.611], [3.238, 7.426, 10.116], [0.052, 8.263, 8.592], [10.28, 1.264, 3.593], [5.741, 5.047, 2.022], [10.48, 3.696, 7.085], [6.318, 2.889, 5.556], [9.308, 5.127, 1.63]], "Ti": [[7.729, 6.091, 5.274], [5.455, 10.088, 0.13]]}}, "structure_relaxed_by_dft": {"cubic_cell_side_angstrom": 10.504, "positions_angstrom": {"N": [[2.291, 4.262, 9.849], [2.964, 1.714, 0.225], [3.71, 5.569, 7.711], [9.424, 5.567, 5.752], [6.356, 5.215, 6.271], [4.77, 0.36, 9.121], [3.857, 9.753, 1.271], [8.175, 0.445, 9.017], [5.792, 1.503, 0.775], [4.817, 3.278, 9.076], [8.906, 10.33, 6.346], [0.913, 5.867, 8.17]], "O": [[1.286, 2.814, 5.044], [0.055, 1.322, 8.048], [1.847, 9.665, 10.079], [3.912, 3.093, 4.879], [5.095, 7.663, 6.706], [2.941, 0.8, 5.802], [10.486, 8.121, 5.675], [9.343, 9.442, 3.719], [7.966, 8.231, 9.113], [1.359, 0.336, 1.941], [5.495, 8.271, 9.802], [8.551, 1.566, 1.898], [7.339, 6.557, 0.601], [9.965, 4.22, 9.742], [9.758, 9.393, 0.172], [2.368, 8.03, 7.632], [4.776, 7.303, 1.983], [0.272, 6.356, 3.522], [1.76, 6.24, 5.684], [7.204, 9.592, 0.747], [2.614, 8.225, 3.214], [2.647, 3.018, 7.324], [4.971, 9.402, 3.684], [6.421, 2.614, 3.142], [6.258, 6.153, 8.698], [0.711, 6.387, 0.329], [8.297, 2.397, 7.115], [3.59, 3.829, 1.83], [7.513, 5.918, 3.493], [7.827, 8.057, 5.39], [1.023, 3.336, 1.626], [7.417, 3.678, 0.903]], "Si": [[7.101, 2.266, 1.673], [5.336, 6.16, 7.237], [0.146, 6.539, 5.131], [2.452, 0.103, 0.763], [9.149, 9.078, 5.295], [6.777, 7.266, 9.795], [2.215, 6.424, 7.31], [2.718, 2.414, 5.726], [8.316, 9.671, 10.071], [2.439, 3.307, 0.8], [4.671, 1.872, 9.988], [3.421, 4.021, 8.505], [9.003, 0.964, 7.606], [4.042, 8.618, 2.575], [0.793, 5.189, 9.699]], "Sr": [[7.353, 3.883, 8.984], [2.387, 0.518, 8.159], [7.128, 8.318, 2.839], [10.175, 1.642, 0.058], [4.273, 1.459, 2.918], [3.247, 8.815, 5.456], [6.539, 9.478, 7.374], [0.475, 8.402, 2.06], [2.191, 4.725, 3.602], [3.232, 7.499, 10.106], [0.017, 8.239, 8.58], [10.283, 1.249, 3.584], [5.743, 5.064, 2.007], [10.484, 3.701, 7.062], [6.331, 2.931, 5.542], [9.304, 5.127, 1.647]], "Ti": [[7.72, 6.125, 5.29], [5.44, 10.081, 0.137]]}}, "run_times": ["a learned potential's quench at 7 K/ps in LAMMPS, 4 melts to a run, 4 runs (400 to 402 atoms): 3,900 to 4,089 s each on 4 vCPUs (AMD EPYC, Intel Xeon).", "a learned potential's quench of 6 small cells in LAMMPS (80 atoms): 230 s on 4 vCPUs (Intel Xeon).", "r²SCAN relaxation, 6 runs (77 to 80 atoms): 29 to 173 s each on 16 vCPUs (AMD EPYC, Intel Xeon).", "r²SCAN single point, 6 runs (77 to 80 atoms): 6 to 10 s each on 16 vCPUs (AMD EPYC).", "HSE06 single point, 6 runs (77 to 80 atoms): 14 to 61 s each on 16 vCPUs (AMD EPYC, Intel Xeon)."]}